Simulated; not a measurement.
{"property": "local vibrational modes of a defect", "host": "4H-SiC", "formula": "SiC", "defect": "F on a site of C paired with Sc on a site of Si", "symbol": "F_C–Sc_Si", "charge": "+2", "space_group_of_the_host": "P6_3mc", "series": ["Local modes of F on a site of C paired with another defect, in 4H-SiC", "Local modes of F_C–Sc_Si in 4H-SiC, by charge", "Local modes of F_C–Sc_Si(+2) across hosts"], "method": "Every value is calculated by DFT, and not measured, in the plane-wave PAW program VASP 6.6.1, and is in the meta-GGA r²SCAN unless it's under another method's name. The cell has 96 sites, on the lattice of r²SCAN in our DFT code, with one mean-value k-point, a cutoff of 500 eV and the PAW files C_GW_new, F_GW_new, Sc_sv_GW and Si. Its charge has a uniform background, and its forces no correction for that. Each run began with a rough one in PBEsol, from neutral atoms, whose mismatch in charge can set off a BRMIX warning there. The form and spin that it starts from were the lowest at this charge in HSE06, in a search of many sites, shapes and spins in our DFT code, on an earlier build, in which this charge is stable for some Fermi levels. That leaves out states whose carrier spreads into the host's bands. Such a search misses a lower form in about 4% of cases. r²SCAN relaxed that start, and moved the light atom (F#1) by ±0.02 Å along three axes. The other force constants began as the perfect supercell's in r²SCAN, with guessed springs for new bonds. Those that a local mode needs were then calculated, by further moves along it, until at least 95% of it lay along calculated moves. That analysis is by our own code. To compare methods, the screened hybrid HSE06 and the GGAs PBEsol and RPBE were each set to relax the defect in that cell, and to move one light atom there along its stiffest axis. All keep that one lattice. Each method's own would change its values. There is no dispersion term, spin–orbit coupling, temperature or zero-point expansion of the lattice.", "lab_check": "For modes of heavier atoms, r²SCAN passed a check against 45 measured lines in semiconductors, with none in an oxide. It found no mode for one. Its harmonic values of the rest were 2.0% off on average and 9% at worst, and its changes between defects in one host were 8% off, with the right sign in 269 of the 270 that were over 3%. HSE06 was about 2% off, and PBEsol and RPBE 3 to 4% too low. Over both H and heavier atoms, 45 isotope shifts were 4.6% off. Most of the measured lines were read in abstracts, reviews and tables, and no mode in a gap of the host's bands was among them.", "known_error": "In 95 defects in oxides, nitrides and other crystals with wide gaps, a cell of about twice this size changed local modes by 0.5% on average and 2.6% at most, but for one that relaxed otherwise. A 2×2×2 k-mesh changed those of about 120 defects by 0.2% on average and 3% at most. Harder PAW files at 950 eV changed 115 defects' modes by 0.5% on average and 7% at most. Moving every atom changed three defects' by at most 0.2%. A mode near a band's edge can count as local in one cell and not in another, and one can be missed if it's weakly localised, above all in a gap, or if it lies mostly on a displaced neighbour. Under 1,000 cm⁻¹ HSE06's values, which come from its forces, are now and then rough. ", "definitions": "A local mode here lies outside the perfect crystal's phonon bands (over 1% above their top, or in a gap and 2.5% clear of them), and has at least 30% of its kinetic energy on the light atoms and their neighbours. The defect's other atoms may have modes of their own, which are given apart, and only where they were calculated and lie over 2% above the bands. The point group is that of the atoms within about 3 Å of the defect, to 0.05 Å. Modes that it makes degenerate are given as one, at their mean, since the cell's shape and its k-points can split them, and can lower the point group too. Wavenumbers are harmonic unless they're called anharmonic, and are for each element's commonest isotope. Whether a mode shows in infrared absorption or Raman scattering isn't calculated. A light atom's force constants and own wavenumbers are with every other atom held, along its three principal axes, and aren't lines of a spectrum. Its quartiles are those of the wavenumbers among which its kinetic energy along that axis is shared once all atoms move. Inside the host's bands these are rough, since they rest mostly on the perfect crystal's force constants, and are no sharp lines. A small v is a vacancy.", "notes": ["RPBE has no values, as by our test it relaxed to another structure, or put the unpaired electrons elsewhere."], "structure_in_r²SCAN": {"shape": "One F lies 0.38 Å from a 4-fold site of C, with 3 Si at 1.86 to 2.35 Å and 1 Sc at 2.08 Å. One Sc lies on a 4-fold site of Si, with 1 F at 2.08 Å and 3 C at 2.08 to 2.13 Å. Those two atoms are 2.08 Å apart.", "point_group": "C1", "atoms_Å": {"F#1": "0.000 0.000 0.000", "Si#2": "-0.181 1.721 0.678", "Sc#3": "-1.653 -1.170 0.470", "Si#4": "1.650 -1.372 0.729"}, "largest_force_left_eV/Å": 0.01}, "electrons_in_r²SCAN": {"net_spin_μB": 0, "least_gap_within_one_spin_at_the_k_point_eV": 2.23, "energies_of_other_net_spins_above_it_unrelaxed_eV": {"2 μB": 2.2}}, "top_of_the_host's_phonon_bands_in_r²SCAN": "956 cm⁻¹, from the force constants of a perfect cell of 160 sites. Those lack the long-range field of the longest longitudinal optical waves, which may lie higher, or in a gap. Without that field a gap among the optical bands can also close, and a mode in it then isn't listed.", "local_modes": "In r²SCAN none was found about F#1, whose motion is shared among the host's own modes, or only weakly localised.", "light_atoms_in_r²SCAN": [{"atom": "F#1", "neighbours_Å": {"Si#2": 1.859, "Sc#3": 2.079, "Si#4": 2.267}, "principal_axes": [{"axis": "-0.74 -0.65 0.16", "force_constant_eV/Å²": 12.5, "own_wavenumber_cm⁻¹": 422, "quartiles_cm⁻¹": [310, 460, 480]}, {"axis": "-0.45 0.66 0.60", "force_constant_eV/Å²": 4.34, "own_wavenumber_cm⁻¹": 249, "quartiles_cm⁻¹": [190, 210, 210]}, {"axis": "-0.50 0.37 -0.79", "force_constant_eV/Å²": 2.94, "own_wavenumber_cm⁻¹": 205, "quartiles_cm⁻¹": [160, 160, 160]}]}], "own_wavenumber_of_F#1_along_its_stiffest_axis": {"by_method_cm⁻¹": {"r²SCAN": 422, "HSE06": 417, "PBEsol": 398}, "methods'_range_as_%_of_their_mean": 5.9}, "bonds_by_method_Å": {"F#1–Si#2": {"r²SCAN": 1.859, "HSE06": 1.866, "PBEsol": 1.954}}, "host_crystal": {"primitive_cell_Å": ["3.0779 0.0000 0.0000", "-1.5390 2.6655 0.0000", "0.0000 0.0000 10.0772"], "supercell_matrices": {"96 sites": [[4, 2, 0], [-2, 2, 0], [1, 2, 1]]}}, "run_times": ["r²SCAN relaxation, force constants and local modes, in VASP, in the small cell (96 atoms): 775 s on 16 vCPUs (AMD EPYC).", "HSE06 relaxation and displacements, in VASP, in the small cell (96 atoms): 1,077 s on 32 vCPUs (AMD EPYC).", "PBEsol relaxation and displacements, in VASP, in the small cell (96 atoms): 442 s on 16 vCPUs (AMD EPYC).", "RPBE relaxation and displacements, in VASP, in the small cell (96 atoms): 379 s on 16 vCPUs (AMD EPYC).", "r²SCAN single point at another spin, in VASP, in the small cell (96 atoms): 109 s on 16 vCPUs (AMD EPYC)."]}